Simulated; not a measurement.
{"series": "The ideal strength of diamond-cubic Ge in shear on (1 1 1) along [1 1 -2], by its share of Sn on Ge sites", "what_changes": "the guest's share, in an ordered cell", "about": "These values are gathered from the members' own records, and the series may have further members that aren't given here. A pair of members is compared in the methods that have both. The methods disagree on it if two put it in opposite orders, each by more than any stated margin, and it's otherwise too close to tell if one is within that margin. Signs are counted likewise. A percentage is null where the mean size is within the margin. Agreement between methods doesn't show that they're right.", "quantities": [{"quantity": "the peak stress, in GPa", "methods_and_checks": ["The ideal strength is the first peak of the true stress against the engineering strain, along a path that keeps the cell's periodicity and the symmetry that the load leaves. It is an upper bound for a crystal with no defects, and real ones usually fail far below it. But where a guest's first peak comes at under 65% of the strain of the pure host's, its path is followed on, and a clearly higher peak is given in its place, unless the cell keeps a strain of over 5% along the load, or a change in energy of over 0.2 eV, once it's unloaded from there. Each functional followed its own path in VASP 6.6.1 (a patched build), but any value of HSE06's is an estimate from a single point. Earlier instabilities were tested only in the pure host. Values of this sort haven't been checked against measurements."], "members": [{"member": "1 of 32 Ge sites", "note": "RPBE gave no result. Its run crashed, or ran out of time or memory. HSE06 gave no result. Our computing time ended before its runs did. A trial of moments at the highest stress gave no result. Our computing time ended before its runs did.", "r2SCAN": 5.93, "PBEsol": 4.49}, {"member": "1 of 16 Ge sites", "note": "HSE06's estimate is rough, since on its coarser k-mesh the same estimate of r²SCAN's own stress is 23% off.", "r2SCAN": 5.64, "PBEsol": 4.24, "RPBE": 4.45, "HSE06": 6.36}, {"member": "1 of 8 Ge sites", "note": "HSE06's estimate is rough, since on its coarser k-mesh the same estimate of r²SCAN's own stress is 29% off.", "r2SCAN": 5.25, "PBEsol": 3.91, "RPBE": 4.16, "HSE06": 5.86}, {"member": "1 of 2 Ge sites", "note": "HSE06's estimate is rough, since on its coarser k-mesh the same estimate of r²SCAN's own stress is 23% off.", "r2SCAN": 3.98, "PBEsol": 3.09, "RPBE": 3.22, "HSE06": 4.29}], "agreement": {"margin": 0.2, "all methods": {"on_each_member's_sign": {"agree": 4, "disagree": 0}, "on_each_pair's_order": {"agree": 6, "disagree": 0}}, "PBEsol against r2SCAN": {"on_each_member's_sign": {"agree": 4, "disagree": 0}, "on_each_pair's_order": {"agree": 6, "disagree": 0}, "mean_difference": -1.27, "mean_absolute_difference_as_percent_of_the_mean_size": 24.4, "mean_absolute_difference_in_changes_between_members_as_percent_of_their_mean_size": 27.4}, "RPBE against r2SCAN": {"on_each_member's_sign": {"agree": 3, "disagree": 0}, "on_each_pair's_order": {"agree": 3, "disagree": 0}, "mean_difference": -1.01, "mean_absolute_difference_as_percent_of_the_mean_size": 20.4, "mean_absolute_difference_in_changes_between_members_as_percent_of_their_mean_size": 25.9}, "HSE06 against r2SCAN": {"on_each_member's_sign": {"agree": 3, "disagree": 0}, "on_each_pair's_order": {"agree": 3, "disagree": 0}, "mean_difference": 0.547, "mean_absolute_difference_as_percent_of_the_mean_size": 11.0, "mean_absolute_difference_in_changes_between_members_as_percent_of_their_mean_size": 24.7}}}, {"quantity": "the peak stress's change from the pure host's, in per cent", "methods_and_checks": ["The ideal strength is the first peak of the true stress against the engineering strain, along a path that keeps the cell's periodicity and the symmetry that the load leaves. It is an upper bound for a crystal with no defects, and real ones usually fail far below it. But where a guest's first peak comes at under 65% of the strain of the pure host's, its path is followed on, and a clearly higher peak is given in its place, unless the cell keeps a strain of over 5% along the load, or a change in energy of over 0.2 eV, once it's unloaded from there. Each functional followed its own path in VASP 6.6.1 (a patched build), but any value of HSE06's is an estimate from a single point. Earlier instabilities were tested only in the pure host. Values of this sort haven't been checked against measurements."], "members": [{"member": "1 of 32 Ge sites", "note": "RPBE gave no result. Its run crashed, or ran out of time or memory. HSE06 gave no result. Our computing time ended before its runs did. A trial of moments at the highest stress gave no result. Our computing time ended before its runs did.", "r2SCAN": -4.6, "PBEsol": -5.3}, {"member": "1 of 16 Ge sites", "note": "HSE06's estimate is rough, since on its coarser k-mesh the same estimate of r²SCAN's own stress is 23% off.", "r2SCAN": -8.8, "PBEsol": -10.4, "RPBE": -10.0}, {"member": "1 of 8 Ge sites", "note": "HSE06's estimate is rough, since on its coarser k-mesh the same estimate of r²SCAN's own stress is 29% off.", "r2SCAN": -15.5, "PBEsol": -17.6, "RPBE": -15.6}, {"member": "1 of 2 Ge sites", "note": "HSE06's estimate is rough, since on its coarser k-mesh the same estimate of r²SCAN's own stress is 23% off.", "r2SCAN": -35.8, "PBEsol": -34.8, "RPBE": -34.8}], "agreement": {"margin": 2.0, "all methods": {"on_each_member's_sign": {"agree": 4, "disagree": 0}, "on_each_pair's_order": {"agree": 6, "disagree": 0}}, "PBEsol against r2SCAN": {"on_each_member's_sign": {"agree": 4, "disagree": 0}, "on_each_pair's_order": {"agree": 6, "disagree": 0}, "mean_difference": -0.85, "mean_absolute_difference_as_percent_of_the_mean_size": 8.3, "mean_absolute_difference_in_changes_between_members_as_percent_of_their_mean_size": 10.2}, "RPBE against r2SCAN": {"on_each_member's_sign": {"agree": 3, "disagree": 0}, "on_each_pair's_order": {"agree": 3, "disagree": 0}, "mean_difference": -0.1, "mean_absolute_difference_as_percent_of_the_mean_size": 3.8, "mean_absolute_difference_in_changes_between_members_as_percent_of_their_mean_size": 8.1}}}]}